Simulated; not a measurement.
{"formula": "Y5InSn2", "space_group": "I4/mcm", "property": "orbital make-up of the electronic states", "method": {"name": "r²SCAN, with Löwdin's projections of the states", "program": "our DFT code", "known_error": "In our tests on 61 crystals, our DFT code and VASP agreed within 0.05 eV on a centre and 1 point on a share nine times in ten, but another choice of orbitals often changes a share by 10 to 60% of itself, and typically moves a centre by 0.1 eV, or by 0.3 for an early metal's d and 0.7 for a metal's p."}, "notes": ["Our DFT code projects the states on free atoms' orbitals, made orthogonal by Löwdin's method, and our own script averages over energy, so counts and shares are approximate.", "A shell's centre is the mean energy of the middle 80% of its filled states, over all its element's atoms, and its marks are the means around their 10% and 90% points. Its count includes its share of the bonds, so a formally empty shell has one too.", "Energies are from the Fermi level, and states are counted down to −17 eV. A shell may have gaps between its marks, so its centre is a mean and needn't be a level. Weight in a distant band can pull a mark far out, and the centre too.", "Densities of states are of both spins, and are converged to about 5%, except beside narrow peaks and in dips. Those at the Fermi level are averaged over about 0.1 eV, so beside a steep edge they take in its tail.", "The rest of the states lies in shells that aren't named, such as most elements' outer s, or in no orbital, as between the atoms. Most metals' empty p shells aren't projected on, so their neighbours' counts and shares take in part of that weight.", "The d shell of Y is wide enough to take in part of the neighbours' states, so its weight in the filled states and at the Fermi level can be too high.", "These states are calculated without spin–orbit coupling, which would split In 5p and Sn 5p."], "values": {"filled_shells": {"Y 4d": {"electrons_per_atom": 1.9, "centre_eV": -1.58, "lower_mark_eV": -5.1, "upper_mark_eV": -0.3}, "In 5s": {"electrons_per_atom": 1.2, "centre_eV": -5.56, "lower_mark_eV": -5.8, "upper_mark_eV": -3.9}, "In 5p": {"electrons_per_atom": 2.8, "centre_eV": -1.4, "lower_mark_eV": -3.1, "upper_mark_eV": -0.5}, "Sn 5s": {"electrons_per_atom": 1.3, "centre_eV": -7.61, "lower_mark_eV": -8.6, "upper_mark_eV": -5.3}, "Sn 5p": {"electrons_per_atom": 3.1, "centre_eV": -2.25, "lower_mark_eV": -3.9, "upper_mark_eV": -0.8}}, "states_at_the_fermi_level_per_eV_per_atom": 0.52, "mean_states_per_eV_per_atom_in_ranges_from_the_fermi_level": {"−1.5 to 0 eV": 0.77, "−0.3 to 0 eV": 0.69, "0 to 0.3 eV": 0.83, "0 to 1.5 eV": 0.84}, "shares_at_the_fermi_level_percent": {"Y 4d": 77, "Sn 5p": 8, "In 5p": 4, "Sn 5s": 1, "the rest": 10}, "states_at_the_fermi_level_per_eV_per_atom_of_its_element": {"Y 4d": 0.65, "In 5s": 0.002, "In 5p": 0.16, "Sn 5s": 0.02, "Sn 5p": 0.16}}, "structure": {"cell": {"a": 8.131, "c": 14.049}, "sites": [["Y", "4c", 0, 0, 0], ["Y", "16l", 0.1603, 0.6603, 0.1475], ["In", "4a", 0, 0, 0.25], ["Sn", "8h", 0.3586, 0.8586, 0]], "relaxed_in": "r²SCAN", "starting_structure": "a guess, made by putting other elements into a known structure and scaling its cell"}, "ground_state": {"method": "r²SCAN", "program": "our DFT code", "energy_above_hull_meV_per_atom": 62, "magnetic_order": "none"}, "notes_on_the_results": {"notes": ["Within 1.5 eV of the Fermi level the density of states, per eV and atom and averaged over about 0.1 eV, is highest (1.34) at +0.35 eV. It stays above half of that from +0.12 to +1.08 eV. Within 1.5 eV of the Fermi level it is lowest (0.26) at +1.45 eV."]}, "run_times": {"this_property": ["Our DFT code, r²SCAN single point with density of states (16 atoms, 5×5×5 k-mesh, 10×10×10 k-mesh for the density of states): 46 s on 16 vCPUs (Intel Xeon)."]}}